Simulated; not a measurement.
{"series": "On β-ZrF₄(100), one Zr atom takes 2 of a neutral base", "what_changes": "the ligand", "about": "These values are gathered from the members' own records, and the series may have further members that aren't given here. A pair of members is compared in the methods that have both. The methods disagree on it if two put it in opposite orders, each by more than any stated margin, and it's otherwise too close to tell if one is within that margin. Signs are counted likewise. A percentage is null where the mean size is within the margin. Agreement between methods doesn't show that they're right.", "quantities": [{"quantity": "the energy to take up the last ligand, in eV", "methods_and_checks": ["A model of a step in thermal atomic layer etching. Materials and reagents are varied systematically, so this pair needn't be a known or workable etch. Each value is the energy of its equation's right side less the left, so a large positive one is a very unfavourable step. What isn't in square brackets is a gas. Each gas is the one written molecule, though some would condense or form dimers, as those of Al and Ga do strongly. Plane-wave PAW DFT, with no zero-point terms. Learned potentials proposed the structures, r²SCAN+rVV10 converged them, and any other method is a single point on those. RPBE has no dispersion term, so can put a state that dispersion binds, as it does a large adsorbed molecule, far too high. This sort of step hasn't been checked against measurements on surfaces. With two or more ligands on the atom, one search alone can miss a far lower form. "], "members": [{"member": "CH₃CN", "note": "[Zr with 1 CH₃CN] + CH₃CN → [Zr with 2 CH₃CN].", "r²SCAN+rVV10": -1.02, "HSE06-D3(BJ)": -0.89, "rev-vdW-DF2": -0.83, "RPBE": 0.02, "ωB97M-V": -1.01}, {"member": "CO", "note": "[Zr with 1 CO] + CO → [Zr with 2 CO].", "r²SCAN+rVV10": -0.39, "HSE06-D3(BJ)": -0.24, "rev-vdW-DF2": -0.24, "RPBE": 0.36, "ωB97M-V": -0.31}, {"member": "NH₃", "note": "[Zr with 1 NH₃] + NH₃ → [Zr with 2 NH₃].", "r²SCAN+rVV10": -1.19, "HSE06-D3(BJ)": -1.04, "rev-vdW-DF2": -1.01, "RPBE": -0.32, "ωB97M-V": -1.13}, {"member": "NMe₃", "note": "One of its states wasn't found as a sound minimum, though it may have one."}, {"member": "N₂H₄", "note": "[Zr with 1 N₂H₄] + N₂H₄ → [Zr with 2 N₂H₄].", "r²SCAN+rVV10": -1.55, "HSE06-D3(BJ)": -1.28, "rev-vdW-DF2": -1.25, "ωB97M-V": -1.51}, {"member": "PEt₃", "note": "One of its states wasn't found as a sound minimum, though it may have one."}, {"member": "PMe₃", "note": "[Zr with 1 PMe₃] + PMe₃ → [Zr with 2 PMe₃]. PMe₃ is trimethylphosphine. By a learned potential, the surface with 2 PMe₃ on its Zr atom is metastable by about 1.1 eV.", "r²SCAN+rVV10": -0.5, "HSE06-D3(BJ)": -0.4, "rev-vdW-DF2": -0.25, "RPBE": 1.13, "ωB97M-V": -0.47}, {"member": "THF", "note": "[Zr with 1 THF] + THF → [Zr with 2 THF]. THF is tetrahydrofuran.", "r²SCAN+rVV10": -1.04, "HSE06-D3(BJ)": -0.81, "rev-vdW-DF2": -0.79, "RPBE": 0.41, "ωB97M-V": -1.07}, {"member": "py", "note": "[Zr with 1 py] + pyridine → [Zr with 2 py]. py is pyridine.", "r²SCAN+rVV10": -1.16, "HSE06-D3(BJ)": -0.93, "rev-vdW-DF2": -0.87, "RPBE": 0.39, "ωB97M-V": -1.18}]}, {"quantity": "the energy for the atom to leave with its ligands, in eV", "methods_and_checks": ["A model of a step in thermal atomic layer etching. Materials and reagents are varied systematically, so this pair needn't be a known or workable etch. Each value is the energy of its equation's right side less the left, so a large positive one is a very unfavourable step. What isn't in square brackets is a gas. Each gas is the one written molecule, though some would condense or form dimers, as those of Al and Ga do strongly. Plane-wave PAW DFT, with no zero-point terms. Learned potentials proposed the structures, r²SCAN+rVV10 converged them, and any other method is a single point on those. RPBE has no dispersion term, so can put a state that dispersion binds, as it does a large adsorbed molecule, far too high. This sort of step hasn't been checked against measurements on surfaces. With two or more ligands on the atom, one search alone can miss a far lower form. "], "members": [{"member": "CH₃CN", "note": "[Zr with 2 CH₃CN] → [vacancy] + ZrF₄(CH₃CN)₂.", "r²SCAN+rVV10": 4.73, "HSE06-D3(BJ)": 4.29, "rev-vdW-DF2": 3.63, "RPBE": 0.57, "ωB97M-V": 4.79}, {"member": "CO", "note": "[Zr with 2 CO] → [vacancy] + ZrF₄(CO)₂.", "r²SCAN+rVV10": 3.71, "HSE06-D3(BJ)": 3.22, "rev-vdW-DF2": 2.68, "RPBE": 0.01, "ωB97M-V": 3.7}, {"member": "NH₃", "note": "[Zr with 2 NH₃] → [vacancy] + ZrF₄(NH₃)₂.", "r²SCAN+rVV10": 4.32, "HSE06-D3(BJ)": 3.87, "rev-vdW-DF2": 3.3, "RPBE": 0.6, "ωB97M-V": 4.31}, {"member": "NMe₃", "note": "One of its states wasn't found as a sound minimum, though it may have one."}, {"member": "N₂H₄", "note": "[Zr with 2 N₂H₄] → [vacancy] + ZrF₄(N₂H₄)₂.", "r²SCAN+rVV10": 4.74, "HSE06-D3(BJ)": 4.09, "rev-vdW-DF2": 3.57, "ωB97M-V": 4.74}, {"member": "PEt₃", "note": "One of its states wasn't found as a sound minimum, though it may have one."}, {"member": "PMe₃", "note": "[Zr with 2 PMe₃] → [vacancy] + ZrF₄(PMe₃)₂. By a learned potential, the surface with 2 PMe₃ on its Zr atom is metastable by about 1.1 eV.", "r²SCAN+rVV10": 3.97, "HSE06-D3(BJ)": 3.58, "rev-vdW-DF2": 2.85, "RPBE": -0.55, "ωB97M-V": 3.99}, {"member": "THF", "note": "[Zr with 2 THF] → [vacancy] + ZrF₄(THF)₂.", "r²SCAN+rVV10": 4.18, "HSE06-D3(BJ)": 3.7, "rev-vdW-DF2": 3.08, "RPBE": -0.25, "ωB97M-V": 4.27}, {"member": "py", "note": "[Zr with 2 py] → [vacancy] + ZrF₄(py)₂.", "r²SCAN+rVV10": 4.25, "HSE06-D3(BJ)": 3.72, "rev-vdW-DF2": 3.07, "RPBE": -0.37, "ωB97M-V": 4.3}]}, {"quantity": "the energy of the whole removal from this site, in eV", "methods_and_checks": ["A model of a step in thermal atomic layer etching. Materials and reagents are varied systematically, so this pair needn't be a known or workable etch. Each value is the energy of its equation's right side less the left, so a large positive one is a very unfavourable step. What isn't in square brackets is a gas. Each gas is the one written molecule, though some would condense or form dimers, as those of Al and Ga do strongly. Plane-wave PAW DFT, with no zero-point terms. Learned potentials proposed the structures, r²SCAN+rVV10 converged them, and any other method is a single point on those. RPBE has no dispersion term, so can put a state that dispersion binds, as it does a large adsorbed molecule, far too high. This sort of step hasn't been checked against measurements on surfaces. With two or more ligands on the atom, one search alone can miss a far lower form. "], "members": [{"member": "CH₃CN", "note": "[surface] + 2 CH₃CN → [vacancy] + ZrF₄(CH₃CN)₂.", "r²SCAN+rVV10": 2.14, "HSE06-D3(BJ)": 1.91, "rev-vdW-DF2": 1.45, "RPBE": 0.03, "ωB97M-V": 2.21}, {"member": "CO", "note": "[surface] + 2 CO → [vacancy] + ZrF₄(CO)₂.", "r²SCAN+rVV10": 2.83, "HSE06-D3(BJ)": 2.57, "rev-vdW-DF2": 2.08, "RPBE": 0.51, "ωB97M-V": 2.95}, {"member": "NH₃", "note": "[surface] + 2 NH₃ → [vacancy] + ZrF₄(NH₃)₂.", "r²SCAN+rVV10": 1.53, "HSE06-D3(BJ)": 1.31, "rev-vdW-DF2": 0.89, "RPBE": -0.49, "ωB97M-V": 1.59}, {"member": "NMe₃", "note": "[surface] + 2 NMe₃ → [vacancy] + ZrF₄(NMe₃)₂.", "r²SCAN+rVV10": 1.23, "HSE06-D3(BJ)": 1.14, "rev-vdW-DF2": 0.69, "ωB97M-V": 1.28}, {"member": "N₂H₄", "note": "[surface] + 2 N₂H₄ → [vacancy] + ZrF₄(N₂H₄)₂.", "r²SCAN+rVV10": 1.21, "HSE06-D3(BJ)": 1.05, "rev-vdW-DF2": 0.59, "RPBE": -0.57, "ωB97M-V": 1.3}, {"member": "PEt₃", "note": "[surface] + 2 PEt₃ → [vacancy] + ZrF₄(PEt₃)₂.", "r²SCAN+rVV10": 1.59, "HSE06-D3(BJ)": 1.26, "rev-vdW-DF2": 0.98, "RPBE": 0.04, "ωB97M-V": 1.7}, {"member": "PMe₃", "note": "[surface] + 2 PMe₃ → [vacancy] + ZrF₄(PMe₃)₂.", "r²SCAN+rVV10": 1.79, "HSE06-D3(BJ)": 1.47, "rev-vdW-DF2": 1.15, "RPBE": -0.01, "ωB97M-V": 1.92}, {"member": "THF", "note": "[surface] + 2 THF → [vacancy] + ZrF₄(THF)₂.", "r²SCAN+rVV10": 1.48, "HSE06-D3(BJ)": 1.39, "rev-vdW-DF2": 0.91, "RPBE": -0.11, "ωB97M-V": 1.52}, {"member": "py", "note": "[surface] + 2 pyridine → [vacancy] + ZrF₄(py)₂.", "r²SCAN+rVV10": 1.3, "HSE06-D3(BJ)": 1.08, "rev-vdW-DF2": 0.66, "RPBE": -0.43, "ωB97M-V": 1.33}]}, {"quantity": "the energy of the whole removal from the bulk crystal, in eV", "methods_and_checks": ["A model of a step in thermal atomic layer etching. Materials and reagents are varied systematically, so this pair needn't be a known or workable etch. Each value is the energy of its equation's right side less the left, so a large positive one is a very unfavourable step. What isn't in square brackets is a gas. Each gas is the one written molecule, though some would condense or form dimers, as those of Al and Ga do strongly. Plane-wave PAW DFT, with no zero-point terms. Learned potentials proposed the structures, r²SCAN+rVV10 converged them, and any other method is a single point on those. RPBE has no dispersion term, so can put a state that dispersion binds, as it does a large adsorbed molecule, far too high. This sort of step hasn't been checked against measurements on surfaces. With two or more ligands on the atom, one search alone can miss a far lower form. "], "members": [{"member": "CH₃CN", "note": "[Zr's share of the crystal] + 2 CH₃CN → ZrF₄(CH₃CN)₂.", "r²SCAN+rVV10": 1.28, "HSE06-D3(BJ)": 1.1, "rev-vdW-DF2": 0.77, "RPBE": -0.25, "ωB97M-V": 1.34}, {"member": "CO", "note": "[Zr's share of the crystal] + 2 CO → ZrF₄(CO)₂.", "r²SCAN+rVV10": 1.97, "HSE06-D3(BJ)": 1.76, "rev-vdW-DF2": 1.41, "RPBE": 0.24, "ωB97M-V": 2.08}, {"member": "NH₃", "note": "[Zr's share of the crystal] + 2 NH₃ → ZrF₄(NH₃)₂.", "r²SCAN+rVV10": 0.67, "HSE06-D3(BJ)": 0.5, "rev-vdW-DF2": 0.21, "RPBE": -0.77, "ωB97M-V": 0.72}, {"member": "NMe₃", "note": "[Zr's share of the crystal] + 2 NMe₃ → ZrF₄(NMe₃)₂.", "r²SCAN+rVV10": 0.37, "HSE06-D3(BJ)": 0.33, "rev-vdW-DF2": 0.01, "RPBE": -0.43, "ωB97M-V": 0.41}, {"member": "N₂H₄", "note": "[Zr's share of the crystal] + 2 N₂H₄ → ZrF₄(N₂H₄)₂.", "r²SCAN+rVV10": 0.35, "HSE06-D3(BJ)": 0.23, "rev-vdW-DF2": -0.08, "RPBE": -0.85, "ωB97M-V": 0.43}, {"member": "PEt₃", "note": "[Zr's share of the crystal] + 2 PEt₃ → ZrF₄(PEt₃)₂.", "r²SCAN+rVV10": 0.73, "HSE06-D3(BJ)": 0.45, "rev-vdW-DF2": 0.3, "RPBE": -0.23, "ωB97M-V": 0.83}, {"member": "PMe₃", "note": "[Zr's share of the crystal] + 2 PMe₃ → ZrF₄(PMe₃)₂.", "r²SCAN+rVV10": 0.93, "HSE06-D3(BJ)": 0.66, "rev-vdW-DF2": 0.48, "RPBE": -0.28, "ωB97M-V": 1.05}, {"member": "THF", "note": "[Zr's share of the crystal] + 2 THF → ZrF₄(THF)₂.", "r²SCAN+rVV10": 0.62, "HSE06-D3(BJ)": 0.58, "rev-vdW-DF2": 0.24, "RPBE": -0.38, "ωB97M-V": 0.65}, {"member": "py", "note": "[Zr's share of the crystal] + 2 pyridine → ZrF₄(py)₂.", "r²SCAN+rVV10": 0.44, "HSE06-D3(BJ)": 0.27, "rev-vdW-DF2": -0.02, "RPBE": -0.7, "ωB97M-V": 0.46}], "agreement": {"margin": 0.03, "all methods but RPBE": {"on_each_member's_sign": {"agree": 6, "disagree": 1, "too_close_to_tell": 2}, "on_each_pair's_order": {"agree": 30, "disagree": 4, "too_close_to_tell": 2}}, "all methods": {"on_each_member's_sign": {"agree": 1, "disagree": 8}, "on_each_pair's_order": {"agree": 25, "disagree": 7, "too_close_to_tell": 4}}, "HSE06-D3(BJ) against r²SCAN+rVV10": {"on_each_member's_sign": {"agree": 9, "disagree": 0}, "on_each_pair's_order": {"agree": 31, "disagree": 4, "too_close_to_tell": 1}, "mean_difference": -0.164, "mean_absolute_difference_as_percent_of_the_mean_size": 20.1, "mean_absolute_difference_in_changes_between_members_as_percent_of_their_mean_size": 17.9}, "rev-vdW-DF2 against r²SCAN+rVV10": {"on_each_member's_sign": {"agree": 6, "disagree": 1, "too_close_to_tell": 2}, "on_each_pair's_order": {"agree": 33, "disagree": 0, "too_close_to_tell": 3}, "mean_difference": -0.449, "mean_absolute_difference_as_percent_of_the_mean_size": 54.9, "mean_absolute_difference_in_changes_between_members_as_percent_of_their_mean_size": 12.4}, "ωB97M-V against r²SCAN+rVV10": {"on_each_member's_sign": {"agree": 9, "disagree": 0}, "on_each_pair's_order": {"agree": 34, "disagree": 0, "too_close_to_tell": 2}, "mean_difference": 0.0678, "mean_absolute_difference_as_percent_of_the_mean_size": 8.3, "mean_absolute_difference_in_changes_between_members_as_percent_of_their_mean_size": 7.7}, "RPBE against r²SCAN+rVV10": {"on_each_member's_sign": {"agree": 1, "disagree": 8}, "on_each_pair's_order": {"agree": 28, "disagree": 5, "too_close_to_tell": 3}, "mean_difference": -1.22, "mean_absolute_difference_as_percent_of_the_mean_size": 149.6, "mean_absolute_difference_in_changes_between_members_as_percent_of_their_mean_size": 61.9}}}]}